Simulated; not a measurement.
{"property": "how strain changes a point defect's energies", "host": "diamond", "formula": "C", "defect": "an interstitial H", "symbol": "H_i", "method": "Plane-wave PAW DFT, in a supercell of 256 sites with one k-point away from Γ, Gaussian smearing of 0.01 eV and no symmetry, at 0 K and without vibrations, dispersion or spin–orbit coupling. Each charge starts from its own lowest site, structure and spin, which a search of many sites, rebonded shapes and random moves had found in r²SCAN and HSE06, without strain and with an older build. HSE06 relaxed the atoms to 0.005 eV/Å without strain, and to 0.01 at each strain of the series. DD-r²SCAN, r²SCAN and HSEsol each moved the atoms again, without strain. Each method has its own lattice and elastic constants, and its cutoff's middle is 510 eV in HSE06, 570 eV in DD-r²SCAN, 570 eV in r²SCAN and 570 eV in HSEsol. DD-r²SCAN is a dielectric-dependent global hybrid on r²SCAN, whose 17.3% of exact exchange is the inverse of r²SCAN's optical permittivity. G₀W₀ gives only the slope of the host's gap, on r²SCAN's orbitals and lattice and among 6×6×6 k-points. Each relaxed cell was searched for lower electronic states, with an open shell's net spin held. A strained one starts from the unstrained structure and magnetic order, so another form may come lower under strain. Dipoles come from the stress less the perfect supercell's, averaged over the defect's own symmetry. Charged formation energies have Kumagai and Oba's correction, with r²SCAN's static permittivity and its slope in the strain. Their dipoles take the band edge's own slope, in place of the program's estimated offset.", "known_error": "Against measurements, and as a share of their mean size, HSE06 missed the volumes of 12 dopants in Si, Ge, GaAs and diamond by 20% on average, the pressure shifts of 16 levels in Si, Ge, GaAs and InP by 19%, and the traceless dipoles of 6 defects in Si and diamond by 26%, with every clear sign right. Most of those levels' shifts are largely the band's own. No other host was checked, and so no oxide or nitride.", "definitions": "Strain and stress are positive in tension. The conventional cell's a lies along x and its b in the plane of x and y, and tensors are listed as xx, yy, zz, yz, xz and xy. The elastic dipole is minus the formation energy's slope in the strain, with the atoms' chemical potentials fixed. The relaxation volume is that energy's slope in the pressure, where 1 Å³ is 6.24 meV/GPa. It's the crystal's change of volume at a fixed number of sites. An atom's listed neighbours are only its nearest, and may leave out bonds that are over about a tenth longer. A charged defect's values depend on where its electrons go, and have the Fermi level tied to the valence band's top unless they name the conduction band. Where a strain splits either edge, dipoles and slopes take its mean, while the series takes the highest valence state and the lowest conduction one. Under biaxial strain the crystal is a film on the named plane with a free face, and under uniaxial stress a bar along the named direction with free sides, both by linear elasticity. Slopes are for the printed orientation under each equivalent plane or direction. The series takes at each sign the one that lowers the energy most, as if the defect could turn. Each charge is oriented and turned by itself, so the difference of two charges' printed slopes needn't be a level's.", "notes": ["r²SCAN has no value for the charge +1, since an atom moved 0.54 Å from HSE06's structure."], "host_crystal": {"space_group": "Fd-3m", "a_b_c_Å": {"HSE06": [3.546, 3.546, 3.546], "DD-r²SCAN": [3.546, 3.546, 3.546], "r²SCAN": [3.56, 3.56, 3.56], "HSEsol": [3.534, 3.534, 3.534]}, "volume_per_atom_Å3": {"HSE06": 5.57, "DD-r²SCAN": 5.57, "r²SCAN": 5.64, "HSEsol": 5.52}, "bulk_modulus_GPa": {"HSE06": 470, "DD-r²SCAN": 471, "r²SCAN": 451, "HSEsol": 481}, "elastic_constants_in_HSE06_GPa": {"C11": 1138, "C12": 137, "C44": 609}, "band_gap_eV": {"HSE06": 5.33, "DD-r²SCAN": 5.62, "r²SCAN": 4.36, "HSEsol": 5.28}, "gap_under_pressure_meV_per_GPa": {"HSE06": 5.3, "DD-r²SCAN": 5.5, "r²SCAN": 5.2, "HSEsol": 5.3, "G₀W₀": 6.2}, "dipole_to_add_per_unit_charge_for_the_conduction_band_in_HSE06_eV": [2.5, 2.5, 2.5, 0.0, 0.0, 0.0]}, "states": [{"charge": 1, "net_spin_μB": 0, "structure_in_HSE06": {"point_group_within_0.04_Å": "2", "in_words": "One H lies between the sites, with 2 C at 1.15 Å.", "nearest_atoms_Å": ["H 0.00 0.00 0.00", "C 0.99 0.13 -0.56", "C -0.13 -0.99 0.56"]}, "Bader_charges_and_volumes_in_HSE06": "H +0.01 e and 1.7 Å³", "elastic_dipole_eV": {"HSE06": [10.1, 10.1, 10.2, -4.6, -4.6, 4.3], "DD-r²SCAN": [10.8, 10.8, 10.9, -5.5, -5.5, 5.2], "HSEsol": [9.4, 9.4, 9.6, -3.7, -3.7, 3.3]}, "relaxation_volume_Å3": {"HSE06": 3.5, "DD-r²SCAN": 3.7, "HSEsol": 3.2}, "relaxation_volume_with_the_Fermi_level_at_the_conduction_band_Å3": {"HSE06": 4.3, "DD-r²SCAN": 4.6, "HSEsol": 4.0}, "slopes_of_the_formation_energy": {"meV_per_%_of_biaxial_strain": {"(0 0 1)": {"HSE06": -178, "DD-r²SCAN": -192, "HSEsol": -165}, "(0 1 0), (1 0 0)": {"HSE06": -179, "DD-r²SCAN": -193, "HSEsol": -166}}, "meV_per_%_of_strain_under_uniaxial_stress": {"[1 1 0]": {"HSE06": -131, "DD-r²SCAN": -147, "HSEsol": -115}, "[1 -1 0]": {"HSE06": -44, "DD-r²SCAN": -42, "HSEsol": -48}, "[1 0 -1], [0 1 -1]": {"HSE06": -135, "DD-r²SCAN": -151, "HSEsol": -120}, "[0 1 1], [1 0 1]": {"HSE06": -42, "DD-r²SCAN": -40, "HSEsol": -45}}}}, {"charge": 0, "net_spin_μB": 1, "structure_in_HSE06": {"point_group_within_0.04_Å": "-3m", "in_words": "One H lies between the sites, with 2 C at 1.13 Å. The host's other largest moves are C by 0.36 Å and C by 0.36 Å. The largest moments, in μB, are 0.30 on C and 0.30 on C.", "nearest_atoms_Å": ["H 0.00 0.00 0.00", "C 0.65 0.65 -0.65", "C -0.65 -0.65 0.65"]}, "Bader_charges_and_volumes_in_HSE06": "H +0.11 e and 1.7 Å³", "elastic_dipole_eV": {"HSE06": [14.3, 14.3, 14.3, -10.7, -10.7, 10.7], "DD-r²SCAN": [14.4, 14.4, 14.4, -10.9, -10.9, 10.9], "r²SCAN": [14.0, 14.0, 14.0, -10.6, -10.6, 10.6], "HSEsol": [14.4, 14.4, 14.4, -10.7, -10.7, 10.7]}, "relaxation_volume_Å3": {"HSE06": 4.9, "DD-r²SCAN": 4.9, "r²SCAN": 5.0, "HSEsol": 4.8}, "slopes_of_the_formation_energy": {"meV_per_%_of_biaxial_strain": {"(0 0 1), (0 1 0), (1 0 0)": {"HSE06": -252, "DD-r²SCAN": -256, "r²SCAN": -251, "HSEsol": -252}}, "meV_per_%_of_strain_under_uniaxial_stress": {"[1 1 0], [1 0 -1], [0 1 -1]": {"HSE06": -233, "DD-r²SCAN": -237, "r²SCAN": -231, "HSEsol": -233}, "[1 -1 0], [0 1 1], [1 0 1]": {"HSE06": -17, "DD-r²SCAN": -17, "r²SCAN": -16, "HSEsol": -17}}}}, {"charge": -1, "net_spin_μB": 0, "structure_in_HSE06": {"point_group_within_0.04_Å": "-3m", "in_words": "One H lies between the sites, with 2 C at 1.16 Å. One C has 1 H at 1.16 Å and 3 C at 1.47 Å, and lies 0.40 Å from a site of C, which in the perfect crystal has 4 neighbours at a mean 1.53 Å. The host's other largest moves are C by 0.39 Å.", "nearest_atoms_Å": ["C 0.34 0.34 0.34", "H -0.34 -0.34 -0.34", "C -1.01 -1.01 -1.01", "C -0.73 1.05 1.05", "C 1.05 -0.73 1.05", "C 1.05 1.05 -0.73"]}, "Bader_charges_and_volumes_in_HSE06": "H +0.26 e and 1.4 Å³; C -0.19 e and 5.7 Å³", "elastic_dipole_eV": {"HSE06": [15.7, 15.7, 15.7, 13.2, 13.2, 13.2], "DD-r²SCAN": [15.8, 15.8, 15.8, 13.5, 13.5, 13.5], "r²SCAN": [15.4, 15.4, 15.4, 13.1, 13.1, 13.1], "HSEsol": [15.8, 15.8, 15.8, 13.3, 13.3, 13.3]}, "relaxation_volume_Å3": {"HSE06": 5.3, "DD-r²SCAN": 5.4, "r²SCAN": 5.5, "HSEsol": 5.3}, "relaxation_volume_with_the_Fermi_level_at_the_conduction_band_Å3": {"HSE06": 4.5, "DD-r²SCAN": 4.5, "r²SCAN": 4.6, "HSEsol": 4.4}, "slopes_of_the_formation_energy": {"meV_per_%_of_biaxial_strain": {"(0 0 1), (0 1 0), (1 0 0)": {"HSE06": -276, "DD-r²SCAN": -281, "r²SCAN": -274, "HSEsol": -275}}, "meV_per_%_of_strain_under_uniaxial_stress": {"[1 1 0], [0 1 1], [1 0 1]": {"HSE06": -270, "DD-r²SCAN": -275, "r²SCAN": -268, "HSEsol": -271}, "[1 -1 0], [1 0 -1], [0 1 -1]": {"HSE06": -3, "DD-r²SCAN": -3, "r²SCAN": -3, "HSEsol": -2}}}}], "levels": [{"transition": "(+1/0)", "above_the_valence_band_eV": {"HSE06": 1.58, "DD-r²SCAN": 1.58, "HSEsol": 1.65}, "growth_of_its_distance_from_the_valence_band_meV_per_GPa": {"HSE06": 9, "DD-r²SCAN": 8, "HSEsol": 10}, "growth_of_its_distance_from_the_conduction_band_meV_per_GPa": {"HSE06": -4, "DD-r²SCAN": -2, "HSEsol": -5}}, {"transition": "(0/-1)", "above_the_valence_band_eV": {"HSE06": 3.95, "DD-r²SCAN": 4.14, "r²SCAN": 3.38, "HSEsol": 3.9}, "growth_of_its_distance_from_the_valence_band_meV_per_GPa": {"HSE06": 3, "DD-r²SCAN": 3, "r²SCAN": 3, "HSEsol": 3}, "growth_of_its_distance_from_the_conduction_band_meV_per_GPa": {"HSE06": 2, "DD-r²SCAN": 2, "r²SCAN": 2, "HSEsol": 3}}], "agreement_of_the_methods": "Each of the defect's volumes and slopes has 3 to 4 methods. Of the 18 that aren't close to zero, they agree on every sign, and their range is a median 11% of the largest size. They agree on the order of the charges' volumes.", "series_in_HSE06": {"hydrostatic_pressure": {"volume_change_%": [-1.5, 0.0, 1.5], "pressure_GPa": [7.27, 0.0, -6.85], "band_gap_eV": [5.366, 5.328, 5.291], "charge_+1": {"change_in_formation_energy_meV": [151, 0, -155], "the_same_at_the_conduction_band_meV": [189, 0, -192], "mean_distance_from_H_to_its_2_nearest_C_Å": [1.152, 1.148, 1.145]}, "charge_0": {"change_in_formation_energy_meV": [217, 0, -213], "mean_distance_from_H_to_its_2_nearest_C_Å": [1.122, 1.127, 1.133]}, "charge_-1": {"change_in_formation_energy_meV": [237, 0, -233], "mean_distance_from_H_to_its_2_nearest_C_Å": [1.156, 1.161, 1.167]}, "(+1/0)_above_the_valence_band_eV": [1.651, 1.585, 1.527], "(0/-1)_above_the_valence_band_eV": [3.971, 3.951, 3.931]}, "biaxial_strain_on_(0 0 1)_unless_another_is_named": {"strain_%": [-2.0, -1.0, 0.0, 1.0, 2.0], "stress_GPa": [-26.73, -12.88, 0.0, 11.97, 23.08], "volume_change_per_unit_strain": 1.76, "band_gap_eV": [5.069, 5.2, 5.328, 4.952, 4.591], "rise_of_the_valence_top_beyond_its_mean_slope_meV": [146, 69, 0, 130, 254], "what_spin–orbit_coupling_would_add_to_that_rise_meV": [0, 0, 0, -5, -5], "charge_+1": {"plane": ["(0 0 1)", "(0 0 1)", null, "(0 1 0)", "(0 1 0)"], "change_in_formation_energy_meV": [483, 243, 0, -55, -122], "the_same_at_the_conduction_band_meV": [224, 115, 0, -431, -859], "mean_distance_from_H_to_its_2_nearest_C_Å": [1.16, 1.153, 1.148, 1.145, 1.144]}, "charge_0": {"change_in_formation_energy_meV": [504, 252, 0, -252, -504], "mean_distance_from_H_to_its_2_nearest_C_Å": [1.115, 1.121, 1.127, 1.134, 1.14]}, "charge_-1": {"change_in_formation_energy_meV": [394, 203, 0, -409, -818], "mean_distance_from_H_to_its_2_nearest_C_Å": [1.148, 1.155, 1.161, 1.168, 1.174]}, "(+1/0)_above_the_valence_band_eV": [1.606, 1.594, 1.585, 1.387, 1.203], "(0/-1)_above_the_valence_band_eV": [3.84, 3.902, 3.951, 3.795, 3.636]}, "uniaxial_stress_along_[1 1 0]_unless_another_is_named": {"strain_%": [-1.0, 0.0, 1.0], "stress_GPa": [-12.67, 0.0, 11.93], "volume_change_per_unit_strain": 0.87, "band_gap_eV": [5.247, 5.328, 5.13], "rise_of_the_valence_top_beyond_its_mean_slope_meV": [52, 0, 63], "what_spin–orbit_coupling_would_add_to_that_rise_meV": [-4, 0, -4], "charge_+1": {"direction": ["[0 1 1]", null, "[1 0 -1]"], "change_in_formation_energy_meV": [94, 0, -81], "the_same_at_the_conduction_band_meV": [13, 0, -279], "mean_distance_from_H_to_its_2_nearest_C_Å": [1.145, 1.148, 1.143]}, "charge_0": {"direction": ["[1 -1 0]", null, "[1 1 0]"], "change_in_formation_energy_meV": [17, 0, -234], "mean_distance_from_H_to_its_2_nearest_C_Å": [1.127, 1.127, 1.133]}, "charge_-1": {"direction": ["[1 -1 0]", null, "[1 1 0]"], "change_in_formation_energy_meV": [-50, 0, -338], "mean_distance_from_H_to_its_2_nearest_C_Å": [1.161, 1.161, 1.167]}, "(+1/0)_above_the_valence_band_eV": [1.507, 1.585, 1.432], "(0/-1)_above_the_valence_band_eV": [3.884, 3.951, 3.847]}}, "run_times": ["HSE06 relaxation and search for lower states of the perfect supercell, in the DFT code (256 atoms): 982 s on 8 vCPUs (AMD EPYC).", "HSE06 relaxation and search for lower states, in the DFT code (257 atoms): 32 s on one H100.", "HSE06 relaxations and searches for lower states under strain of the perfect supercell, in the DFT code, 4 runs (256 atoms): 34 to 77 s each on one H200.", "HSE06 relaxations and searches for lower states under strain of the perfect supercell, in the DFT code, 3 runs (256 atoms): 41 to 67 s each on one H100.", "HSE06 relaxations and searches for lower states under strain, in the DFT code, 2 runs (257 atoms): 134 to 162 s each on one H200.", "HSE06 relaxation and search for lower states, in the DFT code, 2 runs (257 atoms): 29 to 30 s each on one H200.", "HSE06 relaxations and searches for lower states under strain, in the DFT code (257 atoms): 157 s on one H100.", "DD-r²SCAN relaxation and search for lower states of the perfect supercell, in the DFT code (256 atoms): 31 s on one H200.", "DD-r²SCAN relaxation and search for lower states, in the DFT code (257 atoms): 39 s on one H200.", "DD-r²SCAN relaxation and search for lower states, in the DFT code, 2 runs (257 atoms): 35 to 38 s each on one H100.", "r²SCAN relaxation and search for lower states of the perfect supercell, in the DFT code (256 atoms): 198 s on 8 vCPUs (AMD EPYC).", "r²SCAN relaxation and search for lower states, in the DFT code, 3 runs (257 atoms): 153 to 204 s each on 8 vCPUs (AMD EPYC).", "HSEsol relaxation and search for lower states of the perfect supercell, in the DFT code (256 atoms): 33 s on one H200.", "HSEsol relaxation and search for lower states, in the DFT code, 2 runs (257 atoms): 39 s each on one H200.", "HSEsol relaxation and search for lower states, in the DFT code (257 atoms): 37 s on one H100."]}